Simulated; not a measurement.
{"material": "F-43m InAs(110) on F-43m AlSb(110)", "family": "junctions of semiconductors and insulators", "design": {"substrate": "AlSb", "film": "InAs", "fit": 1}, "method": "One abrupt interface between two stoichiometric slabs in vacuum, at 0 K, with the film strained to the substrate. Indices are on the axes of each space group's standard setting. Each crystal was relaxed beforehand in r²SCAN+rVV10 in VASP. The learned potential PET-MAD ranked its faces and endings, and with D3 chose the arrangement, and but for magnetic metals and some other magnets set the film's thinning and inner displacements and each slab's far face, which DFT holds as they are. r²SCAN+rVV10 in our DFT code (PAW, 480 eV, dipole correction) relaxed up to 6 Å on each side of the interface, and the same atoms of each slab alone, for up to three pairs of endings. The values are those of the pair with the highest work of separation less the cost of its two cuts, which is the potential's less what the bare slabs gain in DFT. Band edges are those of the unstrained bulk crystals in HSE06, plus any spin–orbit shift from r²SCAN in VASP, lined up by the atoms' potentials in each slab's middle, and followed to the interface along any field there.", "check_against_measurements": {"summary": "The valence offsets were compared with published measurements on 103 pairs, whatever face was measured, and the conduction offsets on 40, many of them derived from measured gaps. They were 0.91 and 0.93 eV off (root mean square). Half of the valence offsets were within 0.38 eV, but 19 missed by over 1 eV, and the worst by 3.9 eV. Sorted afterwards, those with a face that is said to be made neutral by a partly filled plane, or with a warning of a field, did no better than predicting no change, and those with a gap of over 6 eV were about 1.2 eV off. The work and the dipole are unchecked. About a fifth of the library was added after this comparison: most of its magnets, ordered alloys and semimetals, every crystal of over 24 atoms, and those with Pr, Nd or a noble gas.", "properties": {"valence offset": {"bar": "missed, with a mean error in a change of 0.92 eV, against a bar of 0.35 and 1.76 for predicting no change", "least_change_taken_as_resolved": "0.95 eV"}, "conduction offset": {"bar": "missed, with a mean error in a change of 0.70 eV, against a bar of 0.35 and 1.42 for predicting no change", "least_change_taken_as_resolved": "0.95 eV"}}}, "known_limit": "Our DFT code often warns that a k-mesh, which is shifted off Γ, lacks the crystal's symmetry. For 107 bulk crystals with that warning, the HSE06 gaps were within 0.1 eV of VASP's. Its effect on the slabs is untested.", "warnings": ["Nothing tests how far the two crystals would react in time, or whether this interface could be grown. Other faces, endings or oxygen contents can give very different values."], "caution": "Some of these results are doubtful; see the notes after them.", "substrate": {"formula": "AlSb", "space_group": "F-43m", "lattice_lengths_A": [6.165, 6.165, 6.165], "face": "(110)", "cells_in_the_ending": 1, "outer_planes_before_relaxing": "AlSb, AlSb at 2.2 Å", "on_the_relaxed_bare_face": "each element's outermost atom lies at a depth of 0.0 Å for Sb and 0.8 Å for Al", "hse06_gap_eV": 1.55, "r2scan_rvv10_gap_without_spin_orbit_coupling_eV": 1.45, "spin_orbit_coupling_included": true, "bare_ionisation_energy_eV": 5.07, "bare_electron_affinity_eV": 3.52}, "film": {"formula": "InAs", "space_group": "F-43m", "lattice_lengths_A": [6.088, 6.088, 6.088], "face": "(110)", "cells_in_the_ending": 1, "outer_planes_before_relaxing": "InAs, InAs at 2.2 Å", "on_the_relaxed_bare_face": "each element's outermost atom lies at a depth of 0.0 Å for As and 0.7 Å for In", "note": "The lattice lengths are the unstrained crystal's, and the bare levels the strained film's.", "hse06_gap_eV": 0.29, "r2scan_rvv10_gap_without_spin_orbit_coupling_eV": 0.12, "spin_orbit_coupling_included": true, "bare_ionisation_energy_eV": 5.16, "bare_electron_affinity_eV": 4.87}, "fit": "1 cell of InAs(110) on 1 of AlSb(110), with [1-10] along [1-10], in 26.9 Å² and 44 atoms; the film is strained by +1.3% and +1.3% in the plane and −0.8% along its normal", "values": {"valence_offset_eV": -0.16, "conduction_offset_eV": -1.42, "work_of_separation_J_per_m2": 1.51, "shortest_distance_across_A": 2.46, "interface_dipole_eV": -0.07, "alignment": "staggered (type II), with the lower conduction edge in InAs and the higher valence edge in AlSb"}, "standard_errors": {"valence_offset_eV": 0.2, "conduction_offset_eV": 0.2, "interface_dipole_eV": 0.2}, "definitions": {"valence_offset_eV": "The film's valence edge less the substrate's.", "conduction_offset_eV": "The film's conduction edge less the substrate's.", "work_of_separation_J_per_m2": "The energy to part the interface into two relaxed slabs, with the film still strained.", "shortest_distance_across_A": "The shortest distance between an atom of the substrate and one of the film.", "interface_dipole_eV": "How far joining raises the film's levels against the substrate's, from where a common vacuum level puts them.", "standard_errors": "Rough allowances for tied endings, a field in a slab, charge in r²SCAN's bands or a semimetal's gap on the k-mesh. They aren't statistical, and leave out the method's own error."}, "search": ["the learned potential PET-MAD, with D3's dispersion, relaxed 32 placings, and has a work of separation of 1.52 J/m² for this one", "AlSb ends, before relaxing and in one cell of its face, in AlSb, AlSb at 2.2 Å", "InAs ends, before relaxing and in one cell of its face, in InAs, InAs at 2.2 Å"], "other_endings": [], "bonding": "shortest distance across 2.46 Å (As–Al, the film's atom first); contacts within 1.17 times their covalent radii and 0.7 Å of both atoms' shortest: As–Al 3.7 per nm² at 2.46 Å, In–Sb 3.7 per nm² at 2.81 Å", "structure": {"cell_A": [[4.359, 0.0, 0.0], [0.0, 6.165, 0.0], [0.0, 0.0, 60.48]], "symbols": "Al Sb Al Sb Al Sb Al Sb Al Sb Al Sb Al Sb Al Sb Al Sb Al Sb Al Sb In As In As In As In As In As In As In As In As In As In As In As", "substrate_atoms": 22, "positions_from_the_learned_potential_A": [[4.35, 0.49, 8.21], [2.18, 1.73, 7.4], [2.18, 3.06, 9.73], [0.0, 4.61, 9.87], [4.36, 0.02, 12.03], [2.18, 1.57, 11.98], [2.18, 3.08, 14.18], [0.0, 4.62, 14.18], [0.0, 0.0, 16.36], [2.18, 1.54, 16.36], [2.18, 3.08, 18.54], [0.0, 4.62, 18.54], [0.0, 0.0, 20.72], [2.18, 1.54, 20.72], [2.18, 3.08, 22.9], [0.0, 4.62, 22.9], [4.36, 6.15, 25.09], [2.18, 1.53, 25.06], [2.17, 3.07, 27.23], [4.35, 4.61, 27.28], [4.35, 6.15, 29.48], [2.17, 1.51, 29.37], [2.15, 3.72, 52.36], [4.33, 5.0, 53.08], [4.34, 0.2, 50.8], [2.16, 1.71, 50.69], [2.16, 3.31, 48.55], [4.34, 4.84, 48.61], [4.34, 0.21, 46.45], [2.15, 1.73, 46.45], [2.16, 3.29, 44.32], [4.33, 4.81, 44.32], [4.34, 0.21, 42.19], [2.15, 1.73, 42.19], [2.16, 3.29, 40.05], [4.33, 4.81, 40.05], [4.34, 0.21, 37.92], [2.15, 1.73, 37.92], [2.16, 3.3, 35.81], [4.34, 4.81, 35.78], [4.34, 0.22, 33.67], [2.17, 1.73, 33.69], [2.17, 3.29, 31.57], [4.35, 4.81, 31.52]], "relaxed_positions_A": [[4.35, 0.49, 8.21], [2.18, 1.73, 7.4], [2.18, 3.06, 9.73], [0.0, 4.61, 9.87], [4.36, 0.02, 12.03], [2.18, 1.57, 11.98], [2.18, 3.08, 14.18], [0.0, 4.62, 14.18], [0.0, 0.0, 16.36], [2.18, 1.54, 16.36], [2.18, 3.08, 18.54], [0.0, 4.62, 18.54], [0.0, 0.0, 20.72], [2.18, 1.54, 20.72], [2.18, 3.08, 22.9], [0.0, 4.62, 22.9], [4.36, 6.16, 25.09], [2.18, 1.53, 25.06], [2.18, 3.07, 27.23], [4.35, 4.61, 27.28], [4.35, 6.15, 29.47], [2.17, 1.52, 29.38], [2.16, 3.73, 52.38], [4.34, 5.0, 53.1], [4.35, 0.2, 50.82], [2.16, 1.72, 50.72], [2.16, 3.31, 48.58], [4.34, 4.84, 48.63], [4.34, 0.21, 46.48], [2.16, 1.73, 46.48], [2.16, 3.29, 44.34], [4.34, 4.81, 44.34], [4.34, 0.21, 42.21], [2.16, 1.73, 42.21], [2.16, 3.29, 40.08], [4.34, 4.81, 40.08], [4.34, 0.21, 37.94], [2.16, 1.73, 37.94], [2.16, 3.3, 35.82], [4.34, 4.82, 35.8], [4.35, 0.22, 33.66], [2.17, 1.73, 33.7], [2.17, 3.28, 31.57], [4.35, 4.8, 31.53]], "largest_force_eV_per_A": 0.014}, "notes_on_the_results": {"warnings": ["r²SCAN all but closes InAs's gap, so its edges are less sure.", "In r²SCAN's narrower gaps the two crystals' bands overlap, so charge that passes between them may make the offsets too small."]}, "run_times": ["structure search with the learned potential PET-MAD and D3 (44 atoms): 173 s on 16 vCPUs (AMD EPYC).", "r²SCAN+rVV10 potentials and edges of a bulk crystal in our DFT code, 2 runs (2 atoms): 4 to 8 s each on 16 vCPUs (AMD EPYC).", "HSE06 band edges of a bulk crystal in our DFT code, 2 runs (2 atoms): 6 to 15 s each on 16 vCPUs (AMD EPYC).", "r²SCAN+rVV10 relaxation of a slab in our DFT code, 3 runs (22 to 44 atoms): 25 to 158 s each on 16 vCPUs (AMD EPYC, Intel Xeon).", "r²SCAN+rVV10 single point of a slab in our DFT code, 3 runs (22 to 44 atoms): 16 to 36 s each on 16 vCPUs (AMD EPYC)."]}